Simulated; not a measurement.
{"material": "Imma Zn₂SnO₄(010) [spinel (110)] on R3m GeTe(11-20)", "family": "junctions of semiconductors and insulators", "design": {"substrate": "GeTe", "film": "Zn2SnO4", "fit": 1}, "method": "One abrupt interface between two stoichiometric slabs in vacuum, at 0 K, with the film strained to the substrate. Indices are on the axes of each space group's standard setting. Each crystal was relaxed beforehand in r²SCAN+rVV10 in VASP. The learned potential PET-MAD ranked its faces and endings, and with D3 chose the arrangement, and but for magnetic metals and some other magnets set the film's thinning and inner displacements and each slab's far face, which DFT holds as they are. r²SCAN+rVV10 in our DFT code (PAW, 480 eV, dipole correction) relaxed up to 6 Å on each side of the interface, and the same atoms of each slab alone, for up to three pairs of endings. The values are those of the pair with the highest work of separation less the cost of its two cuts, which is the potential's less what the bare slabs gain in DFT. Band edges are those of the unstrained bulk crystals in HSE06, plus any spin–orbit shift, lined up by the atoms' potentials in each slab's middle, and followed to the interface along any field there. The spin–orbit shifts of GeTe are HSE06's own, on that build. They're how far the whole zone's edges move, against the mean potential, when the coupling is turned on. The spin–orbit shifts of Zn₂SnO₄ are from r²SCAN in VASP.", "check_against_measurements": {"summary": "The valence offsets were compared with published measurements on 103 pairs, whatever face was measured, and the conduction offsets on 40, many of them derived from measured gaps. They were 0.91 and 0.93 eV off (root mean square). Half of the valence offsets were within 0.38 eV, but 19 missed by over 1 eV, and the worst by 3.9 eV. Sorted afterwards, those with a face that is said to be made neutral by a partly filled plane, or with a warning of a field, did no better than predicting no change, and those with a gap of over 6 eV were about 1.2 eV off. The work and the dipole are unchecked. About a fifth of the library was added after this comparison: most of its magnets, ordered alloys and semimetals, every crystal of over 24 atoms, and those with Pr, Nd or a noble gas.", "properties": {"valence offset": {"bar": "missed, with a mean error in a change of 0.92 eV, against a bar of 0.35 and 1.76 for predicting no change", "least_change_taken_as_resolved": "0.95 eV"}, "conduction offset": {"bar": "missed, with a mean error in a change of 0.70 eV, against a bar of 0.35 and 1.42 for predicting no change", "least_change_taken_as_resolved": "0.95 eV"}}}, "known_limit": "Our DFT code often warns that a k-mesh, which is shifted off Γ, lacks the crystal's symmetry. For 107 bulk crystals with that warning, the HSE06 gaps were within 0.1 eV of VASP's. Its effect on the slabs is untested.", "warnings": ["Zn₂SnO₄ is a small ordered cell, which stands for a crystal whose mixed atoms are usually disordered. Its gap and band edges may differ from a random one's by a few tenths of an eV.", "Nothing tests how far the two crystals would react in time, or whether this interface could be grown. Other faces, endings or oxygen contents can give very different values."], "caution": "Some of these results are doubtful; see the notes after them.", "substrate": {"formula": "GeTe", "space_group": "R3m", "lattice_lengths_A": [4.177, 4.177, 10.751], "face": "(11-20)", "cells_in_the_ending": 1, "outer_planes_before_relaxing": "GeTe, GeTe at 2.1 Å", "on_the_relaxed_bare_face": "each element's outermost atom lies at a depth of 0.0 Å for Te and 0.2 Å for Ge", "hse06_gap_eV": 0.6, "r2scan_rvv10_gap_without_spin_orbit_coupling_eV": 0.55, "spin_orbit_coupling_included": true, "bare_ionisation_energy_eV": 4.68, "bare_electron_affinity_eV": 4.08}, "film": {"formula": "Zn2SnO4", "space_group": "Imma", "lattice_lengths_A": [5.984, 6.236, 8.66], "face": "(010)", "cells_in_the_ending": 1, "outer_planes_before_relaxing": "Sn₂O₄, Zn₄O₄ at 1.7 Å", "on_the_relaxed_bare_face": "each element's outermost atom lies at a depth of 0.0 Å for O, 0.2 Å for Sn and 1.4 Å for Zn", "note": "The lattice lengths are the unstrained crystal's, and the bare levels the strained film's.", "hse06_gap_eV": 2.82, "r2scan_rvv10_gap_without_spin_orbit_coupling_eV": 1.53, "spin_orbit_coupling_included": true, "bare_ionisation_energy_eV": 7.07, "bare_electron_affinity_eV": 4.25}, "fit": "1 cell of Zn₂SnO₄(010) on 2 of GeTe(11-20), with [100] along [2-201], in 51.9 Å² and 156 atoms; the film is strained by +2.4% and −2.3% in the plane and +0.2% along its normal", "values": {"valence_offset_eV": -2.88, "conduction_offset_eV": -0.67, "work_of_separation_J_per_m2": 1.4, "shortest_distance_across_A": 1.91, "interface_dipole_eV": -0.5, "alignment": "a broken gap (type III), with the lower conduction edge in Zn₂SnO₄ and the higher valence edge in GeTe"}, "standard_errors": {"valence_offset_eV": 0.2, "conduction_offset_eV": 0.2, "interface_dipole_eV": 0.2}, "definitions": {"valence_offset_eV": "The film's valence edge less the substrate's.", "conduction_offset_eV": "The film's conduction edge less the substrate's.", "work_of_separation_J_per_m2": "The energy to part the interface into two relaxed slabs, with the film still strained.", "shortest_distance_across_A": "The shortest distance between an atom of the substrate and one of the film.", "interface_dipole_eV": "How far joining raises the film's levels against the substrate's, from where a common vacuum level puts them.", "standard_errors": "Rough allowances for tied endings, a field in a slab, charge in r²SCAN's bands or a semimetal's gap on the k-mesh. They aren't statistical, and leave out the method's own error."}, "search": ["the learned potential PET-MAD, with D3's dispersion, relaxed 32 placings of 2 pairs of endings, and has a work of separation of 1.47 J/m² for this one", "GeTe ends, before relaxing and in one cell of its face, in GeTe, GeTe at 2.1 Å", "Zn₂SnO₄ ends, before relaxing and in one cell of its face, in Sn₂O₄, Zn₄O₄ at 1.7 Å", "Zn₂SnO₄'s indices are on its ordered cell's axes, and its (010) is the (110) face of its parent spinel"], "other_endings": ["in the same DFT with Zn₂SnO₄ ending in Zn₄O₄, Sn₂O₄ at 1.6 Å, which ranks 0.61 J/m² behind: valence offset −2.20 eV, conduction offset +0.02 eV, dipole +0.26 eV and work of separation 0.78 J/m², with a bare ionisation energy of 7.14 eV for Zn₂SnO₄ and O–Ge nearest across (its joined cell's furthest atom, of Ge, moved 0.99 Å)"], "bonding": "shortest distance across 1.91 Å (O–Ge, the film's atom first); contacts within 1.17 times their covalent radii and 0.7 Å of both atoms' shortest: O–Ge 7.7 per nm² at 1.91–1.96 Å, Sn–Te 3.9 per nm² at 2.82–3.14 Å", "structure": {"cell_A": [[0.281, 6.002, 0.0], [-8.639, 0.0, 0.0], [0.0, 0.0, 60.48]], "symbols": "Ge Te Ge Te Ge Te Ge Te Ge Te Ge Te Ge Te Ge Te Ge Te Ge Te Ge Te Ge Te Ge Te Ge Te Ge Te Ge Te Ge Te Ge Te Ge Te Ge Te Ge Te Ge Te Zn Zn Zn Zn O O O O O O Sn Sn O O Zn Zn Zn Zn O O O O O O Sn Sn O O Zn Zn Zn Zn O O O O O O Sn Sn O O Zn Zn Zn Zn O O O O O O Sn Sn O O Zn Zn Zn Zn O O O O O O Sn Sn O O Zn Zn Zn Zn O O O O O O Sn Sn O O Zn Zn Zn Zn O O O O O O Sn Sn O O Zn Zn Zn Zn O O O O O O Sn Sn O O", "substrate_atoms": 44, "positions_from_the_learned_potential_A": [[-0.3, 0.07, 7.04], [-0.21, 2.76, 6.77], [-2.24, 2.94, 8.65], [-2.24, 5.78, 8.85], [-0.09, 0.08, 11.12], [-0.18, 2.79, 11.04], [-2.04, 2.99, 13.1], [-2.19, 5.79, 13.1], [0.26, 5.99, 15.19], [-0.17, 2.79, 15.19], [-2.04, 2.99, 17.28], [-2.19, 5.79, 17.28], [0.26, 5.99, 19.37], [-0.17, 2.79, 19.37], [-2.04, 2.99, 21.46], [-2.19, 5.79, 21.46], [-0.16, 0.05, 23.71], [-0.17, 2.83, 23.49], [-2.38, 3.28, 25.99], [-2.15, 5.99, 25.63], [-7.51, 5.53, 28.73], [-0.2, 3.16, 27.77], [-4.62, 0.07, 7.04], [-4.53, 2.76, 6.77], [-6.56, 2.94, 8.65], [-6.56, 5.78, 8.85], [-4.41, 0.08, 11.12], [-4.5, 2.79, 11.04], [-6.36, 2.99, 13.1], [-6.51, 5.79, 13.1], [-4.06, 5.99, 15.19], [-4.49, 2.79, 15.19], [-6.36, 2.99, 17.28], [-6.51, 5.79, 17.28], [-4.06, 5.99, 19.37], [-4.49, 2.79, 19.37], [-6.36, 2.99, 21.46], [-6.51, 5.79, 21.46], [-4.47, 0.06, 23.74], [-4.47, 2.85, 23.52], [-6.37, 3.12, 25.67], [-6.45, 5.92, 25.53], [-2.71, 0.49, 28.88], [-4.59, 2.91, 27.75], [-2.63, 3.5, 53.49], [-2.77, 0.5, 53.44], [-5.61, 2.07, 53.27], [-8.29, 4.94, 53.27], [-0.71, 3.44, 53.71], [-4.55, 3.56, 53.71], [-0.85, 0.53, 53.69], [-4.69, 0.48, 53.69], [-2.69, 5.0, 52.16], [-2.57, 2.01, 52.16], [-4.75, 5.03, 52.31], [-0.5, 1.98, 52.31], [-6.78, 5.0, 52.12], [-7.11, 2.0, 52.12], [-7.09, 0.5, 50.61], [-6.95, 3.5, 50.61], [-1.54, 5.04, 50.58], [-3.71, 1.97, 50.58], [-5.0, 0.4, 50.66], [-0.54, 0.6, 50.66], [-4.83, 3.62, 50.67], [-0.42, 3.39, 50.67], [-7.13, 2.01, 49.18], [-6.76, 5.0, 49.18], [-0.54, 2.0, 49.1], [-4.72, 5.01, 49.1], [-2.58, 2.0, 49.0], [-2.68, 5.01, 49.0], [-2.63, 3.51, 47.54], [-2.77, 0.5, 47.54], [-6.08, 2.05, 47.54], [-7.82, 4.96, 47.54], [-0.49, 3.41, 47.54], [-4.77, 3.6, 47.54], [-0.6, 0.61, 47.54], [-4.93, 0.4, 47.54], [-2.68, 5.01, 46.09], [-2.58, 2.0, 46.09], [-4.72, 5.0, 45.98], [-0.54, 2.0, 45.98], [-6.76, 5.01, 45.87], [-7.14, 2.01, 45.87], [-7.09, 0.51, 44.42], [-6.95, 3.51, 44.42], [-1.62, 5.05, 44.42], [-3.64, 1.96, 44.42], [-4.95, 0.41, 44.42], [-0.59, 0.6, 44.42], [-4.78, 3.61, 44.42], [-0.47, 3.4, 44.42], [-7.14, 2.01, 42.97], [-6.76, 5.01, 42.97], [-0.54, 2.0, 42.86], [-4.72, 5.01, 42.86], [-2.58, 2.0, 42.75], [-2.68, 5.01, 42.75], [-2.63, 3.51, 41.3], [-2.77, 0.5, 41.3], [-6.08, 2.05, 41.3], [-7.82, 4.96, 41.3], [-0.49, 3.41, 41.3], [-4.77, 3.6, 41.3], [-0.6, 0.61, 41.3], [-4.93, 0.4, 41.3], [-2.68, 5.01, 39.84], [-2.58, 2.0, 39.84], [-4.72, 5.0, 39.74], [-0.54, 2.0, 39.74], [-6.76, 5.01, 39.63], [-7.14, 2.01, 39.63], [-7.09, 0.51, 38.17], [-6.95, 3.51, 38.17], [-1.62, 5.05, 38.17], [-3.64, 1.96, 38.17], [-4.95, 0.41, 38.17], [-0.59, 0.6, 38.17], [-4.78, 3.61, 38.17], [-0.47, 3.4, 38.17], [-7.14, 2.01, 36.72], [-6.76, 5.01, 36.72], [-0.54, 2.0, 36.61], [-4.72, 5.01, 36.61], [-2.58, 2.0, 36.5], [-2.68, 5.01, 36.51], [-2.64, 3.5, 35.09], [-2.79, 0.52, 35.09], [-6.07, 2.04, 35.08], [-7.78, 4.97, 35.06], [-0.49, 3.44, 35.05], [-4.77, 3.61, 35.03], [-0.59, 0.6, 35.05], [-4.95, 0.38, 35.03], [-2.69, 5.01, 33.64], [-2.57, 2.0, 33.63], [-4.73, 4.98, 33.46], [-0.51, 2.03, 33.52], [-6.78, 4.97, 33.31], [-7.12, 2.04, 33.41], [-7.03, 0.53, 31.93], [-6.9, 3.44, 31.87], [-1.3, 5.1, 32.37], [-3.69, 1.89, 32.03], [-4.93, 0.34, 31.91], [-0.56, 0.65, 32.02], [-4.74, 3.58, 31.88], [-0.56, 3.41, 31.92], [-7.23, 1.96, 30.57], [-6.69, 4.98, 30.37], [-0.58, 2.02, 30.34], [-4.58, 4.89, 30.22], [-2.64, 1.75, 30.31], [-0.84, 0.15, 29.37]], "relaxed_positions_A": [[-0.3, 0.07, 7.04], [-0.21, 2.76, 6.77], [-2.24, 2.94, 8.65], [-2.24, 5.78, 8.85], [-0.09, 0.08, 11.12], [-0.18, 2.79, 11.04], [-2.04, 2.99, 13.1], [-2.19, 5.79, 13.1], [0.26, 5.99, 15.19], [-0.17, 2.79, 15.19], [-2.04, 2.99, 17.28], [-2.19, 5.79, 17.28], [0.26, 5.99, 19.37], [-0.17, 2.79, 19.37], [-2.04, 2.99, 21.46], [-2.19, 5.79, 21.46], [-0.07, 0.07, 23.69], [-0.19, 2.85, 23.52], [-2.41, 3.25, 26.04], [-2.14, 6.0, 25.65], [-7.58, 5.5, 28.73], [-0.22, 3.15, 27.77], [-4.62, 0.07, 7.04], [-4.53, 2.76, 6.77], [-6.56, 2.94, 8.65], [-6.56, 5.78, 8.85], [-4.41, 0.08, 11.12], [-4.5, 2.79, 11.04], [-6.36, 2.99, 13.1], [-6.51, 5.79, 13.1], [-4.06, 5.99, 15.19], [-4.49, 2.79, 15.19], [-6.36, 2.99, 17.28], [-6.51, 5.79, 17.28], [-4.06, 5.99, 19.37], [-4.49, 2.79, 19.37], [-6.36, 2.99, 21.46], [-6.51, 5.79, 21.46], [-4.38, 0.08, 23.72], [-4.45, 2.89, 23.51], [-6.34, 3.16, 25.58], [-6.42, 5.94, 25.53], [-2.76, 0.52, 28.92], [-4.65, 2.91, 27.73], [-2.64, 3.53, 53.49], [-2.78, 0.53, 53.44], [-5.62, 2.09, 53.27], [-8.3, 4.96, 53.27], [-0.72, 3.46, 53.71], [-4.56, 3.59, 53.71], [-0.86, 0.55, 53.69], [-4.7, 0.5, 53.69], [-2.7, 5.02, 52.15], [-2.58, 2.03, 52.16], [-4.76, 5.05, 52.31], [-0.51, 2.0, 52.31], [-6.79, 5.03, 52.12], [-7.12, 2.03, 52.12], [-7.1, 0.53, 50.61], [-6.96, 3.53, 50.61], [-1.55, 5.06, 50.58], [-3.72, 2.0, 50.58], [-5.01, 0.43, 50.66], [-0.55, 0.63, 50.66], [-4.84, 3.64, 50.67], [-0.43, 3.41, 50.67], [-7.14, 2.03, 49.18], [-6.77, 5.03, 49.18], [-0.55, 2.03, 49.1], [-4.73, 5.03, 49.1], [-2.59, 2.03, 49.0], [-2.69, 5.03, 49.0], [-2.64, 3.53, 47.54], [-2.78, 0.53, 47.54], [-6.09, 2.07, 47.54], [-7.83, 4.98, 47.54], [-0.5, 3.43, 47.54], [-4.78, 3.63, 47.54], [-0.61, 0.63, 47.54], [-4.94, 0.42, 47.54], [-2.69, 5.03, 46.09], [-2.59, 2.03, 46.09], [-4.73, 5.03, 45.98], [-0.55, 2.03, 45.98], [-6.77, 5.03, 45.87], [-7.15, 2.03, 45.87], [-7.1, 0.53, 44.42], [-6.96, 3.53, 44.42], [-1.63, 5.07, 44.42], [-3.65, 1.98, 44.42], [-4.96, 0.43, 44.42], [-0.6, 0.62, 44.42], [-4.79, 3.63, 44.42], [-0.48, 3.42, 44.42], [-7.15, 2.03, 42.96], [-6.77, 5.03, 42.96], [-0.55, 2.03, 42.86], [-4.73, 5.03, 42.86], [-2.59, 2.03, 42.75], [-2.69, 5.03, 42.75], [-2.64, 3.53, 41.3], [-2.78, 0.53, 41.3], [-6.09, 2.07, 41.3], [-7.83, 4.98, 41.3], [-0.5, 3.43, 41.3], [-4.78, 3.63, 41.3], [-0.61, 0.63, 41.3], [-4.94, 0.42, 41.29], [-2.69, 5.03, 39.84], [-2.59, 2.03, 39.84], [-4.73, 5.03, 39.73], [-0.55, 2.03, 39.73], [-6.77, 5.03, 39.63], [-7.15, 2.03, 39.63], [-7.1, 0.53, 38.17], [-6.96, 3.53, 38.17], [-1.63, 5.07, 38.17], [-3.65, 1.98, 38.17], [-4.96, 0.43, 38.17], [-0.6, 0.62, 38.17], [-4.79, 3.63, 38.17], [-0.48, 3.42, 38.17], [-7.15, 2.03, 36.72], [-6.77, 5.03, 36.72], [-0.55, 2.03, 36.61], [-4.73, 5.03, 36.61], [-2.59, 2.03, 36.5], [-2.69, 5.03, 36.5], [-2.66, 3.51, 35.07], [-2.8, 0.54, 35.07], [-6.07, 2.06, 35.06], [-7.8, 5.0, 35.04], [-0.5, 3.45, 35.06], [-4.78, 3.63, 35.05], [-0.6, 0.63, 35.06], [-4.96, 0.4, 35.04], [-2.7, 5.02, 33.64], [-2.58, 2.01, 33.63], [-4.74, 5.0, 33.45], [-0.52, 2.05, 33.52], [-6.79, 4.99, 33.33], [-7.13, 2.06, 33.42], [-7.04, 0.54, 31.91], [-6.92, 3.46, 31.87], [-1.32, 5.12, 32.34], [-3.71, 1.89, 32.01], [-4.95, 0.35, 31.92], [-0.57, 0.66, 32.03], [-4.75, 3.58, 31.9], [-0.58, 3.43, 31.93], [-7.25, 1.98, 30.58], [-6.7, 4.99, 30.38], [-0.59, 2.03, 30.33], [-4.6, 4.85, 30.2], [-2.65, 1.8, 30.33], [-0.89, 0.14, 29.41]], "largest_force_eV_per_A": 0.054}, "notes_on_the_results": {"warnings": ["In r²SCAN's narrower gaps the two crystals' bands overlap, so charge that passes between them may make the offsets too small.", "The joined cell has rearranged, moving an atom of Ge in GeTe by 2.1 Å and an atom of O in Zn₂SnO₄ by 2.5 Å, and another search could end elsewhere.", "The crystals have begun to react or mix, and the values include that. These atoms have lost at least half of their shortest bonds to their own crystal, and are bonded to the other: 2 Ge of GeTe (from Te to O) and 1 O of Zn₂SnO₄ (from Zn to Ge).", "The comparison with measurements had no search of the whole zone, and took every spin–orbit shift from r²SCAN, so it doesn't test how the edges of GeTe are found here."]}, "run_times": ["structure search with the learned potential PET-MAD and D3 (156 atoms): 596 s on 16 vCPUs (AMD EPYC).", "r²SCAN+rVV10 potentials and edges of a bulk crystal in our DFT code, 2 runs (2 to 14 atoms): 10 to 11 s each on 16 vCPUs (AMD EPYC).", "HSE06 band edges of a bulk crystal in our DFT code, 2 runs (2 to 14 atoms): 11 to 15 s each on 16 vCPUs (AMD EPYC).", "r²SCAN+rVV10 relaxation of a slab in our DFT code, 5 runs (44 to 156 atoms): 124 to 1,578 s each on 16 vCPUs (AMD EPYC, Intel Xeon).", "r²SCAN+rVV10 single point of a slab in our DFT code, 5 runs (44 to 156 atoms): 59 to 533 s each on 16 vCPUs (AMD EPYC, Intel Xeon).", "HSE06 band edges of GeTe, at listed points and over the zone, in our DFT code (2 atoms): 11 s on 16 vCPUs (AMD EPYC).", "HSE06 band edges of GeTe over the zone, without and with spin–orbit coupling, each started from r²SCAN, in our DFT code (2 atoms): 110 s on 16 vCPUs (Intel Xeon).", "HSE06 band edges of Zn₂SnO₄, at listed points and over the zone, in our DFT code (14 atoms): 13 s on 16 vCPUs (Intel Xeon)."]}